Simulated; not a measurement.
{"formula": "La8MgNi2Al", "space_group": "Imm2", "property": "Bader charges", "method": {"name": "r²SCAN, with Bader's analysis of the density", "program": "our DFT code", "known_error": "In our tests on over 100 crystals, our DFT code's and VASP's mean charges of an element differed by 0.01 e in the median, and by about 0.3 e at most, in perchlorates, where our DFT code's match a calculation with all the electrons."}, "notes": ["Sites are numbered by element in the order of the structure's list, and are given only where an element's atoms differ by 0.05 e or more.", "A Bader charge is not an oxidation state: in a salt it's usually smaller, and in an alloy it also counts how the atoms share the space.", "Our own script averages the atoms' charges, and gives any maximum of the density on a bond between two like atoms of a non-metal or metalloid to those atoms.", "Electrons between the atoms, as in an electride, count as an atom's unless the density has a maximum there."], "caution": "The crystal's structure or ground state is in some doubt; see the notes after the results.", "values": {"mean_charges_e": {"La": 0.63, "Mg": -0.03, "Ni": -1.64, "Al": -1.71}, "charges_of_unlike_sites_e": {"La1": 0.37, "La2": 0.34, "La3": 0.59, "La4": 0.79, "La5": 0.85, "La6": 0.86, "La7": 0.42, "La8": 0.71}, "mean_basin_volumes_Å3": {"La": 30.5, "Mg": 22.9, "Ni": 25.6, "Al": 36.1}}, "structure": {"cell": {"a": 10.012, "b": 10.009, "c": 14.123}, "sites": [["La", "2a", 0, 0, 0], ["La", "2a", 0, 0, 0.3757], ["La", "2b", 0, 0.5, 0.1249], ["La", "2b", 0, 0.5, 0.7381], ["La", "4c", 0.193, 0, 0.7861], ["La", "4d", 0, 0.1957, 0.5934], ["La", "8e", 0.1895, 0.1835, 0.1827], ["La", "8e", 0.1937, 0.3065, 0.9367], ["Mg", "4d", 0, 0.3498, 0.3665], ["Ni", "4c", 0.218, 0, 0.5797], ["Ni", "4d", 0, 0.2147, 0.7975], ["Al", "4c", 0.35, 0, 0.0173]], "relaxed_in": "r²SCAN", "starting_structure": "a guess, made by putting other elements into another crystal's structure, and relaxing or resizing it with learned potentials"}, "ground_state": {"method": "r²SCAN", "program": "our DFT code", "energy_above_hull_meV_per_atom": 16, "magnetic_order": "ferromagnetic", "kind_of_order_is_decided_in_this_method": false}, "notes_on_the_results": {"notes": ["The remaining notes are on the crystal's structure and ground state.", "The magnetic order is undecided, since the lowest states are too close to rank with confidence. DFT often gives a metal weak moments that the real one lacks, so this one's may not be real."]}, "run_times": {"this_property": ["Our DFT code, r²SCAN single point with Bader charges (24 atoms, 5×5×5 k-mesh, spin-polarised): 11 min on 16 vCPUs (Intel Xeon)."]}}